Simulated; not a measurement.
{"series": "Hf at the grain boundaries of Cu (fcc)", "what_changes": "the boundary", "about": "These values are gathered from the members' own records, and the series may have further members that aren't given here. A pair of members is compared in the methods that have both. The methods disagree on it if two put it in opposite orders, each by more than any stated margin, and it's otherwise too close to tell if one is within that margin. Signs are counted likewise. A percentage is null where the mean size is within the margin. Agreement between methods doesn't show that they're right.", "quantities": [{"quantity": "segregation energy, in eV: the guest's lowest form at the boundary less its lowest in the bulk, so negative where it's bound", "methods_and_checks": ["r²SCAN relaxations, from a learned potential's search, with the other methods as single points on those structures, scaled to their own lattices. They're at 0 K, with one guest in a small periodic cell. In our tests on 14 cases in metals, twice the area moved the lowest segregation energy by 0.04 eV on average (6% of the mean size, and at most 0.20 eV), and the change in the work of separation by 0.05 eV on average (5% of the mean size, and at most 0.39 eV). Harder searches on other potentials found a form over 0.05 eV lower, in the bulk or at the boundary, in none of 40 random cases, and on the faces in 1 of 40. This sort missed its lab check, of segregation energies in metals. Differences between guests' enthalpies in one metal were off by 0.43 eV, or 139% of their measured size. The median of three of our higher-energy boundaries stood for a polycrystal. Ours is the lowest site's energy at 0 K, while a measurement is made hot, and averages over many sites."], "members": [{"member": "Σ3 (111)[1-10] symmetric tilt boundary", "r²SCAN": 0.05, "PBEsol": 0.05, "RPBE": 0.04}, {"member": "Σ11 (113)[1-10] symmetric tilt boundary", "r²SCAN": -0.39, "PBEsol": -0.4, "RPBE": -0.32}, {"member": "Σ3 (112)[1-10] symmetric tilt boundary", "r²SCAN": -0.58, "PBEsol": -0.53, "RPBE": -0.46}, {"member": "Σ5 (001) twist boundary", "note": "A form that counts at the boundary moves three or more of the host's atoms by over 0.6 Å in this narrow cell, so its energy may depend on the coverage. ", "r²SCAN": -0.75, "PBEsol": -0.71, "RPBE": -0.63}, {"member": "Σ13 (320)[001] symmetric tilt boundary", "r²SCAN": -1.15, "PBEsol": -1.16, "RPBE": -0.94}, {"member": "Σ9 (221)[1-10] symmetric tilt boundary", "r²SCAN": -0.59, "PBEsol": -0.6, "RPBE": -0.46}, {"member": "Σ5 (310)[001] symmetric tilt boundary", "r²SCAN": -1.52, "PBEsol": -1.52, "RPBE": -1.25}, {"member": "Σ17 (410)[001] symmetric tilt boundary", "r²SCAN": -1.56, "PBEsol": -1.57, "RPBE": -1.27}, {"member": "Σ5 (210)[001] symmetric tilt boundary", "r²SCAN": -0.93, "PBEsol": -0.93, "RPBE": -0.75}], "agreement": {"margin": 0.05, "all methods": {"on_each_member's_sign": {"agree": 8, "disagree": 0, "too_close_to_tell": 1}, "on_each_pair's_order": {"agree": 34, "disagree": 0, "too_close_to_tell": 2}}, "PBEsol against r²SCAN": {"on_each_member's_sign": {"agree": 8, "disagree": 0, "too_close_to_tell": 1}, "on_each_pair's_order": {"agree": 34, "disagree": 0, "too_close_to_tell": 2}, "mean_difference": 0.00556, "mean_absolute_difference_as_percent_of_the_mean_size": 1.7, "mean_absolute_difference_in_changes_between_members_as_percent_of_their_mean_size": 3.7}, "RPBE against r²SCAN": {"on_each_member's_sign": {"agree": 8, "disagree": 0, "too_close_to_tell": 1}, "on_each_pair's_order": {"agree": 34, "disagree": 0, "too_close_to_tell": 2}, "mean_difference": 0.153, "mean_absolute_difference_as_percent_of_the_mean_size": 18.6, "mean_absolute_difference_in_changes_between_members_as_percent_of_their_mean_size": 18.0}}}, {"quantity": "change in the ideal work of separation, in eV for each guest, when the boundary is parted into two free faces, with the guest in its lowest form on or just under either face", "methods_and_checks": ["r²SCAN relaxations, from a learned potential's search, with the other methods as single points on those structures, scaled to their own lattices. They're at 0 K, with one guest in a small periodic cell. In our tests on 14 cases in metals, twice the area moved the lowest segregation energy by 0.04 eV on average (6% of the mean size, and at most 0.20 eV), and the change in the work of separation by 0.05 eV on average (5% of the mean size, and at most 0.39 eV). Harder searches on other potentials found a form over 0.05 eV lower, in the bulk or at the boundary, in none of 40 random cases, and on the faces in 1 of 40. This sort passed its lab check, of the sign of a guest's effect on cohesion in metals. Most of those measurements are loose, and the size of the change is unchecked."], "members": [{"member": "Σ3 (111)[1-10] symmetric tilt boundary", "r²SCAN": -0.16, "PBEsol": -0.17, "RPBE": -0.14}, {"member": "Σ11 (113)[1-10] symmetric tilt boundary", "r²SCAN": 0.07, "PBEsol": 0.09, "RPBE": 0.21}, {"member": "Σ3 (112)[1-10] symmetric tilt boundary", "r²SCAN": 0.34, "PBEsol": 0.29, "RPBE": 0.42}, {"member": "Σ5 (001) twist boundary", "note": "A form that counts at the boundary moves three or more of the host's atoms by over 0.6 Å in this narrow cell, so its energy may depend on the coverage. ", "r²SCAN": 0.59, "PBEsol": 0.54, "RPBE": 0.49}, {"member": "Σ13 (320)[001] symmetric tilt boundary", "r²SCAN": 0.83, "PBEsol": 0.84, "RPBE": 0.67}, {"member": "Σ9 (221)[1-10] symmetric tilt boundary", "r²SCAN": 0.22, "PBEsol": 0.24, "RPBE": 0.12}, {"member": "Σ5 (310)[001] symmetric tilt boundary", "r²SCAN": 1.23, "PBEsol": 1.24, "RPBE": 1.25}, {"member": "Σ17 (410)[001] symmetric tilt boundary", "r²SCAN": 1.24, "PBEsol": 1.25, "RPBE": 0.97}, {"member": "Σ5 (210)[001] symmetric tilt boundary", "r²SCAN": 0.57, "PBEsol": 0.57, "RPBE": 0.43}], "agreement": {"margin": 0.05, "all methods": {"on_each_member's_sign": {"agree": 9, "disagree": 0}, "on_each_pair's_order": {"agree": 31, "disagree": 1, "too_close_to_tell": 4}}, "PBEsol against r²SCAN": {"on_each_member's_sign": {"agree": 9, "disagree": 0}, "on_each_pair's_order": {"agree": 33, "disagree": 0, "too_close_to_tell": 3}, "mean_difference": -0.00444, "mean_absolute_difference_as_percent_of_the_mean_size": 3.4, "mean_absolute_difference_in_changes_between_members_as_percent_of_their_mean_size": 5.1}, "RPBE against r²SCAN": {"on_each_member's_sign": {"agree": 9, "disagree": 0}, "on_each_pair's_order": {"agree": 32, "disagree": 1, "too_close_to_tell": 3}, "mean_difference": -0.0567, "mean_absolute_difference_as_percent_of_the_mean_size": 19.6, "mean_absolute_difference_in_changes_between_members_as_percent_of_their_mean_size": 26.5}}}]}